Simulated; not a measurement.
{"formula": "Ti(SO4)2·2H2O", "space_group": "P2_1/c", "property": "effective masses", "method": {"name": "r²SCAN+rVV10 without spin–orbit coupling or phonons, as the bare bands' conductivity masses, averaged over each edge's carriers at 300 K", "program": "The DFT code and BoltzTraP2 26.3.1"}, "notes": ["The layers lie in the bc plane.", "A carrier's mass is the harmonic mean over directions.", "The distance to the next band is the least at one k-point, among the states within 0.1 eV of the edge.", "A density-of-states mass gives the effective density of states at 300 K, and can lie under the conductivity mass where a band isn't parabolic.", "The remaining notes are on the crystal's structure and ground state.", "The gap in r²SCAN+rVV10 is typically 20 to 30% too narrow, by our tests."], "caution": "Some of these results are doubtful; see the notes after them.", "values": {"electron_mass_mₑ": 9.5, "electron_masses_by_direction_mₑ": {"at 4° from c": 4.6, "along b": 14, "at 4° from the normal to the bc plane": 39}, "electron_mass_within_layers_mₑ": 6.9, "electron_density_of_states_mass_mₑ": 7.8, "effective_density_of_conduction_states_at_300_K_per_cm3": 5.5e+20, "conduction_bottom_at": "Γ", "distance_to_the_next_conduction_band_eV": 0.0, "hole_mass_mₑ": 5.3, "hole_masses_by_direction_mₑ": {"at 17° from the normal to the ab plane": 3.1, "along b": 5.3, "at 17° from a": 17}, "hole_mass_within_layers_mₑ": 4.7, "hole_density_of_states_mass_mₑ": 5.6, "effective_density_of_valence_states_at_300_K_per_cm3": 3.3e+20, "valence_top_at": "Γ", "distance_to_the_next_valence_band_eV": 0.0}, "structure": {"cell": {"a": 6.994, "b": 5.439, "c": 9.681, "beta": 107.56}, "sites": [["Ti", "2a", 0, 0, 0], ["H", "4e", 0.2597, 0.1592, 0.4694], ["H", "4e", 0.3739, 0.1541, 0.0966], ["S", "4e", 0.2491, 0.7623, 0.7967], ["O", "4e", 0.0708, 0.6563, 0.3428], ["O", "4e", 0.1607, 0.7357, 0.6328], ["O", "4e", 0.2391, 0.2153, 0.0386], ["O", "4e", 0.3193, 0.5258, 0.8593], ["O", "4e", 0.4001, 0.5475, 0.326]], "relaxed_in": "r²SCAN+rVV10", "starting_structure": "a guess, made by putting other elements into another crystal's structure, and relaxing or resizing it with learned potentials"}, "ground_state": {"method": "r²SCAN+rVV10", "program": "dft", "energy_above_hull_meV_per_atom": 3, "magnetic_order": "none"}, "notes_on_the_results": {"on_the_method": {"known_error": "We have no test on bands as narrow as its electrons' and holes', whose masses depend strongly on the functional, and whose real carriers often hop as small polarons."}}, "run_times": {"this_property": ["r²SCAN+rVV10 single point with band energies, 5 runs (34 atoms, 36 k-points): from 8 s (bands at 48 k-points) to 45 s (bands at 320 k-points) on 16 vCPUs, summing to 97 s.", "BoltzTraP2, band interpolation and Boltzmann transport (34 atoms, 13 bands, 348 irreducible k-points): 8 s on 4 vCPUs (AMD EPYC).", "Together these used 26 vCPU-minutes."]}}